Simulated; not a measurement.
{"material": "Cmce LaOS(111) on Pnma BaSi₂O₅(100)", "family": "junctions of semiconductors and insulators", "design": {"substrate": "BaSi2O5", "film": "LaOS", "fit": 1}, "method": "One abrupt interface between two stoichiometric slabs in vacuum, at 0 K, with the film strained to the substrate. Indices are on the axes of each space group's standard setting. Each crystal was relaxed beforehand in r²SCAN+rVV10 in VASP. The learned potential PET-MAD ranked its faces and endings, and with D3 chose the arrangement, and but for magnetic metals and some other magnets set the film's thinning and inner displacements and each slab's far face, which DFT holds as they are. r²SCAN+rVV10 in our DFT code (PAW, 480 eV, dipole correction) relaxed up to 6 Å on each side of the interface, and the same atoms of each slab alone, for up to three pairs of endings. The values are those of the pair with the highest work of separation less the cost of its two cuts, which is the potential's less what the bare slabs gain in DFT. Band edges are those of the unstrained bulk crystals in HSE06, plus any spin–orbit shift from r²SCAN in VASP, lined up by the atoms' potentials in each slab's middle, and followed to the interface along any field there.", "check_against_measurements": {"summary": "The valence offsets were compared with published measurements on 103 pairs, whatever face was measured, and the conduction offsets on 40, many of them derived from measured gaps. They were 0.91 and 0.93 eV off (root mean square). Half of the valence offsets were within 0.38 eV, but 19 missed by over 1 eV, and the worst by 3.9 eV. Sorted afterwards, those with a face that is said to be made neutral by a partly filled plane, or with a warning of a field, did no better than predicting no change, and those with a gap of over 6 eV were about 1.2 eV off. The work and the dipole are unchecked. About a fifth of the library was added after this comparison: most of its magnets, ordered alloys and semimetals, every crystal of over 24 atoms, and those with Pr, Nd or a noble gas.", "properties": {"valence offset": {"bar": "missed, with a mean error in a change of 0.92 eV, against a bar of 0.35 and 1.76 for predicting no change", "least_change_taken_as_resolved": "0.95 eV"}, "conduction offset": {"bar": "missed, with a mean error in a change of 0.70 eV, against a bar of 0.35 and 1.42 for predicting no change", "least_change_taken_as_resolved": "0.95 eV"}}}, "known_limit": "Our DFT code often warns that a k-mesh, which is shifted off Γ, lacks the crystal's symmetry. For 107 bulk crystals with that warning, the HSE06 gaps were within 0.1 eV of VASP's. Its effect on the slabs is untested.", "warnings": ["Only those faces of BaSi₂O₅ that have small cells were tried, so it may have one of lower energy.", "Nothing tests how far the two crystals would react in time, or whether this interface could be grown. Other faces, endings or oxygen contents can give very different values."], "caution": "Some of these results are doubtful; see the notes after them.", "substrate": {"formula": "BaSi2O5", "space_group": "Pnma", "lattice_lengths_A": [13.518, 7.658, 4.581], "face": "(100)", "cells_in_the_ending": 1, "outer_planes_before_relaxing": "Ba, O₂ at 0.6 Å, Si₂O at 1.8 Å, O₂ at 2.4 Å", "on_the_relaxed_bare_face": "each element's outermost atom lies at a depth of 0.0 Å for Ba, 0.3 Å for O and 1.6 Å for Si", "hse06_gap_eV": 6.68, "r2scan_rvv10_gap_without_spin_orbit_coupling_eV": 5.45, "spin_orbit_coupling_included": true, "bare_ionisation_energy_eV": 6.08, "bare_electron_affinity_eV": -0.61}, "film": {"formula": "LaOS", "space_group": "Cmce", "lattice_lengths_A": [13.189, 5.927, 5.923], "face": "(111)", "cells_in_the_ending": 1, "outer_planes_before_relaxing": "La₂, O₂S at 0.4 Å, S₂ at 1.4 Å, O₂S at 2.4 Å", "on_the_relaxed_bare_face": "each element's outermost atom lies at a depth of 0.0 Å for S, 0.5 Å for La and 0.7 Å for O", "note": "The lattice lengths are the unstrained crystal's, and the bare levels the strained film's.", "hse06_gap_eV": 2.51, "r2scan_rvv10_gap_without_spin_orbit_coupling_eV": 1.82, "spin_orbit_coupling_included": true, "bare_ionisation_energy_eV": 3.61, "bare_electron_affinity_eV": 1.1}, "fit": "2 cells of LaOS(111) on 3 of BaSi₂O₅(100), with [11-2] along [01-1], in 105.2 Å² and 264 atoms; the film is strained by −4.5% and −5.0% in the plane and +4.0% along its normal", "values": {"valence_offset_eV": 3.59, "conduction_offset_eV": -0.57, "work_of_separation_J_per_m2": 0.64, "shortest_distance_across_A": 2.47, "interface_dipole_eV": 1.13, "alignment": "straddling (type I), with the lower conduction edge in LaOS and the higher valence edge in LaOS"}, "standard_errors": {}, "definitions": {"valence_offset_eV": "The film's valence edge less the substrate's.", "conduction_offset_eV": "The film's conduction edge less the substrate's.", "work_of_separation_J_per_m2": "The energy to part the interface into two relaxed slabs, with the film still strained.", "shortest_distance_across_A": "The shortest distance between an atom of the substrate and one of the film.", "interface_dipole_eV": "How far joining raises the film's levels against the substrate's, from where a common vacuum level puts them."}, "search": ["the learned potential PET-MAD, with D3's dispersion, relaxed 32 placings, and has a work of separation of 0.68 J/m² for this one", "BaSi₂O₅ ends, before relaxing and in one cell of its face, in Ba, O₂ at 0.6 Å, Si₂O at 1.8 Å, O₂ at 2.4 Å", "LaOS ends, before relaxing and in one cell of its face, in La₂, O₂S at 0.4 Å, S₂ at 1.4 Å, O₂S at 2.4 Å"], "other_endings": [], "bonding": "shortest distance across 2.47 Å (La–O, the film's atom first); contacts within 1.17 times their covalent radii and 0.7 Å of both atoms' shortest: La–O 3.8 per nm² at 2.47–2.69 Å, O–Ba 1.9 per nm² at 2.55–2.73 Å, S–Ba 2.9 per nm² at 3.23–3.35 Å", "structure": {"cell_A": [[4.581, 7.658, 0.0], [-9.161, 7.658, 0.0], [0.0, 0.0, 53.76]], "symbols": "Ba O O O Si Si O O O O Si Si O O O Ba Ba O O O Si Si O O O O Si Si O O O Ba Ba O O O Si Si O O O O Si Si O O O Ba Ba O O O Si Si O O O O Si Si O O O Ba Ba O O O Si Si O O O O Si Si O O O Ba Ba O O O Si Si O O O O Si Si O O O Ba Ba O O O Si Si O O O O Si Si O O O Ba Ba O O O Si Si O O O O Si Si O O O Ba Ba O O O Si Si O O O O Si Si O O O Ba La La O S O S S O S O La La La La O S O S S O S O La La La La O S O S S O S O La La La La O S O S S O S O La La La La O S O S S O S O La La La La O S O S S O S O La La La La O S O S S O S O La La La La O S O S S O S O La La La La O S O S S O S O La La La La O S O S S O S O La La", "substrate_atoms": 144, "positions_from_the_learned_potential_A": [[-1.32, 9.57, 6.77], [-3.4, 11.08, 7.11], [-3.4, 8.07, 7.11], [-4.38, 13.4, 8.09], [-8.51, 7.28, 8.37], [-3.93, 11.87, 8.37], [-0.7, 11.09, 8.89], [-0.7, 8.06, 8.9], [-2.99, 11.93, 9.72], [-7.57, 7.21, 9.72], [-1.66, 8.02, 10.22], [-1.66, 11.13, 10.22], [-2.1, 9.57, 10.5], [-1.08, 11.76, 11.54], [-5.66, 7.38, 11.54], [-3.58, 13.4, 12.11], [-1.0, 9.57, 13.29], [-3.5, 11.21, 13.86], [-3.5, 7.94, 13.86], [-2.43, 13.4, 14.88], [-7.49, 7.29, 15.17], [-2.91, 11.86, 15.17], [-1.59, 11.03, 15.67], [-1.59, 8.11, 15.67], [-3.88, 11.94, 16.49], [-8.46, 7.21, 16.49], [-0.62, 8.03, 16.98], [-0.62, 11.11, 16.98], [-0.14, 9.57, 17.28], [-1.21, 11.76, 18.3], [-5.79, 7.38, 18.3], [-3.29, 13.4, 18.87], [-1.29, 9.57, 20.04], [-3.41, 11.14, 20.56], [-3.38, 7.86, 20.83], [-4.45, 13.32, 21.67], [-8.55, 7.22, 21.86], [-3.96, 11.76, 21.89], [-0.52, 10.95, 22.73], [-0.79, 8.03, 22.53], [-2.94, 11.76, 23.17], [-7.61, 7.12, 23.19], [-1.64, 7.98, 23.91], [-1.65, 11.02, 23.88], [-2.09, 9.51, 24.25], [-1.37, 11.83, 25.23], [-6.1, 7.46, 25.22], [-3.83, 13.18, 25.23], [-5.9, 9.57, 6.77], [1.18, 3.42, 7.11], [-7.98, 8.07, 7.11], [0.2, 5.74, 8.09], [0.65, 7.28, 8.37], [0.65, 4.21, 8.37], [-5.28, 11.09, 8.89], [-5.28, 8.06, 8.9], [1.59, 4.27, 9.72], [1.59, 7.21, 9.72], [-6.24, 8.02, 10.22], [-6.24, 11.13, 10.22], [-6.68, 9.57, 10.5], [-5.66, 11.76, 11.54], [3.5, 7.38, 11.54], [1.0, 5.74, 12.11], [-5.58, 9.57, 13.29], [1.08, 3.55, 13.86], [-8.08, 7.94, 13.86], [2.15, 5.74, 14.88], [1.67, 7.29, 15.17], [1.67, 4.2, 15.17], [-6.17, 11.03, 15.67], [-6.17, 8.11, 15.67], [0.7, 4.28, 16.49], [0.7, 7.21, 16.49], [-5.2, 8.03, 16.98], [-5.2, 11.11, 16.98], [-4.72, 9.57, 17.28], [-5.79, 11.76, 18.3], [3.37, 7.38, 18.3], [1.29, 5.74, 18.87], [-5.87, 9.57, 20.04], [1.13, 3.52, 20.61], [-7.91, 7.84, 20.57], [0.24, 5.82, 21.56], [0.59, 7.38, 21.92], [0.63, 4.27, 21.9], [-5.26, 10.93, 22.43], [-5.28, 8.11, 22.65], [1.68, 4.39, 23.14], [1.61, 7.4, 23.2], [-6.43, 8.07, 23.79], [-6.32, 11.04, 23.68], [-7.01, 9.58, 23.86], [-5.76, 11.67, 25.0], [3.62, 7.29, 24.84], [1.46, 5.88, 25.41], [-1.32, 1.92, 6.77], [-3.4, 3.42, 7.11], [1.18, 8.07, 7.11], [-4.38, 5.74, 8.09], [-3.93, 7.28, 8.37], [-3.93, 4.21, 8.37], [-0.7, 3.43, 8.89], [3.88, 8.06, 8.9], [-2.99, 4.27, 9.72], [-2.99, 7.21, 9.72], [2.92, 8.02, 10.22], [-1.66, 3.47, 10.22], [-2.1, 1.92, 10.5], [-1.08, 4.11, 11.54], [-1.08, 7.38, 11.54], [-3.58, 5.74, 12.11], [-1.0, 1.91, 13.29], [-3.5, 3.55, 13.86], [1.08, 7.94, 13.86], [-2.43, 5.74, 14.88], [-2.91, 7.29, 15.17], [-2.91, 4.2, 15.17], [-1.59, 3.38, 15.67], [2.99, 8.11, 15.67], [-3.88, 4.28, 16.49], [-3.88, 7.21, 16.49], [3.96, 8.03, 16.98], [-0.62, 3.46, 16.98], [-0.14, 1.91, 17.28], [-1.21, 4.11, 18.3], [-1.21, 7.38, 18.3], [-3.29, 5.74, 18.87], [-1.29, 1.91, 20.04], [-3.25, 3.66, 20.87], [1.06, 8.11, 20.61], [-4.47, 5.71, 22.0], [-3.97, 7.26, 22.16], [-3.84, 4.22, 22.22], [-0.67, 3.54, 22.54], [3.91, 8.14, 22.3], [-2.89, 4.34, 23.58], [-3.04, 7.22, 23.53], [3.01, 8.14, 23.66], [-1.5, 3.53, 23.96], [-1.96, 1.97, 24.1], [-0.75, 4.08, 25.24], [-0.97, 7.29, 25.17], [-4.04, 5.88, 25.85], [-5.23, 12.67, 46.49], [-4.08, 8.71, 46.51], [2.32, 6.55, 46.25], [-8.16, 7.54, 46.99], [-5.54, 10.42, 46.32], [0.16, 2.71, 45.21], [-0.42, 4.71, 45.19], [-5.88, 12.42, 44.3], [-8.18, 7.53, 44.9], [-4.73, 8.57, 44.27], [-6.38, 10.16, 44.04], [1.61, 6.35, 43.96], [-3.12, 9.07, 42.58], [-4.27, 12.87, 42.59], [-4.81, 10.66, 42.26], [0.75, 3.96, 42.25], [3.26, 6.81, 42.23], [0.11, 6.87, 41.22], [-7.34, 8.85, 41.23], [-3.59, 8.94, 40.23], [1.2, 4.11, 40.22], [-4.71, 12.73, 40.19], [2.79, 6.67, 39.85], [-5.23, 10.51, 39.84], [-0.85, 5.57, 38.45], [0.3, 1.73, 38.47], [-2.52, 7.17, 38.12], [-6.13, 8.14, 38.09], [-3.63, 10.97, 38.07], [-6.76, 11.05, 37.07], [1.83, 5.37, 37.08], [-1.29, 5.45, 36.08], [-5.67, 8.28, 36.07], [-0.11, 1.59, 36.04], [-4.07, 10.85, 35.7], [3.94, 7.03, 35.69], [-7.71, 9.75, 34.3], [0.31, 5.91, 34.32], [-0.22, 3.69, 33.97], [-6.12, 12.31, 33.93], [-8.2, 7.48, 33.92], [-4.45, 7.57, 32.92], [-5.03, 9.55, 32.93], [0.99, 1.94, 31.93], [-5.67, 12.44, 31.89], [-0.08, 5.76, 31.89], [-8.67, 7.36, 31.53], [-0.66, 3.57, 31.57], [1.48, 6.21, 29.94], [-6.59, 10.12, 30.14], [-7.05, 7.85, 29.79], [-3.66, 8.96, 29.44], [0.86, 3.99, 29.85], [-4.56, 11.99, 29.08], [-5.13, 13.83, 28.19], [0.47, 5.89, 27.78], [-3.84, 8.89, 27.34], [-7.3, 9.99, 27.87], [-0.01, 3.57, 27.61], [-7.32, 7.87, 27.42], [-2.94, 5.01, 46.49], [2.79, 8.71, 46.51], [-4.55, 6.55, 46.25], [-1.29, 7.54, 46.99], [-3.24, 2.77, 46.32], [-2.13, 10.37, 45.21], [-2.71, 12.36, 45.19], [-3.59, 4.76, 44.3], [-1.31, 7.53, 44.9], [2.14, 8.57, 44.27], [0.49, 10.16, 44.04], [-5.26, 6.35, 43.96], [-0.83, 1.41, 42.58], [-1.98, 5.21, 42.59], [-2.52, 3.0, 42.26], [-1.54, 11.62, 42.25], [-3.61, 6.81, 42.23], [-6.77, 6.87, 41.22], [-0.47, 8.85, 41.23], [-1.3, 1.28, 40.23], [-1.1, 11.76, 40.22], [-2.42, 5.07, 40.19], [-4.08, 6.67, 39.85], [-2.94, 2.85, 39.84], [-3.14, 13.23, 38.45], [-1.99, 9.39, 38.47], [-4.81, 14.83, 38.12], [0.74, 8.14, 38.09], [-1.34, 3.31, 38.07], [0.12, 11.05, 37.07], [-5.04, 5.37, 37.08], [-3.58, 13.11, 36.08], [1.21, 8.28, 36.07], [-2.4, 9.25, 36.04], [-1.78, 3.19, 35.7], [-2.93, 7.03, 35.69], [-0.84, 9.75, 34.3], [-6.56, 5.91, 34.32], [-2.51, 11.35, 33.97], [-3.83, 4.66, 33.93], [-1.33, 7.48, 33.92], [2.42, 7.57, 32.92], [1.84, 9.55, 32.93], [-1.33, 9.58, 31.96], [-3.38, 4.78, 31.91], [-2.41, 13.44, 31.91], [-1.76, 7.32, 31.56], [-2.97, 11.22, 31.6], [-5.44, 6.23, 30.13], [0.29, 10.03, 30.24], [-0.17, 7.8, 29.87], [-1.47, 1.29, 29.6], [-1.37, 11.65, 29.92], [-2.41, 4.14, 28.96], [-2.85, 6.16, 28.89], [-6.06, 5.92, 27.76], [3.09, 8.67, 27.51], [-0.43, 9.9, 27.95], [-2.08, 11.32, 27.71], [-0.89, 7.77, 27.56]], "relaxed_positions_A": [[-1.32, 9.57, 6.77], [-3.4, 11.08, 7.11], [-3.4, 8.07, 7.11], [-4.38, 13.4, 8.09], [-8.51, 7.28, 8.37], [-3.93, 11.87, 8.37], [-0.7, 11.09, 8.89], [-0.7, 8.06, 8.9], [-2.99, 11.93, 9.72], [-7.57, 7.21, 9.72], [-1.66, 8.02, 10.22], [-1.66, 11.13, 10.22], [-2.1, 9.57, 10.5], [-1.08, 11.76, 11.54], [-5.66, 7.38, 11.54], [-3.58, 13.4, 12.11], [-1.0, 9.57, 13.29], [-3.5, 11.21, 13.86], [-3.5, 7.94, 13.86], [-2.43, 13.4, 14.88], [-7.49, 7.29, 15.17], [-2.91, 11.86, 15.17], [-1.59, 11.03, 15.67], [-1.59, 8.11, 15.67], [-3.88, 11.94, 16.49], [-8.46, 7.21, 16.49], [-0.62, 8.03, 16.98], [-0.62, 11.11, 16.98], [-0.14, 9.57, 17.28], [-1.21, 11.76, 18.3], [-5.79, 7.38, 18.3], [-3.29, 13.4, 18.87], [-1.29, 9.57, 20.04], [-3.4, 11.15, 20.51], [-3.37, 7.86, 20.78], [-4.45, 13.33, 21.6], [-8.54, 7.23, 21.82], [-3.95, 11.77, 21.85], [-0.51, 10.94, 22.67], [-0.77, 8.04, 22.48], [-2.93, 11.78, 23.12], [-7.6, 7.12, 23.14], [-1.64, 7.98, 23.87], [-1.65, 11.02, 23.83], [-2.1, 9.51, 24.17], [-1.36, 11.83, 25.18], [-6.11, 7.47, 25.18], [-3.79, 13.18, 25.22], [-5.9, 9.57, 6.77], [1.18, 3.42, 7.11], [-7.98, 8.07, 7.11], [0.2, 5.74, 8.09], [0.65, 7.28, 8.37], [0.65, 4.21, 8.37], [-5.28, 11.09, 8.89], [-5.28, 8.06, 8.9], [1.59, 4.27, 9.72], [1.59, 7.21, 9.72], [-6.24, 8.02, 10.22], [-6.24, 11.13, 10.22], [-6.68, 9.57, 10.5], [-5.66, 11.76, 11.54], [3.5, 7.38, 11.54], [1.0, 5.74, 12.11], [-5.58, 9.57, 13.29], [1.08, 3.55, 13.86], [-8.08, 7.94, 13.86], [2.15, 5.74, 14.88], [1.67, 7.29, 15.17], [1.67, 4.2, 15.17], [-6.17, 11.03, 15.67], [-6.17, 8.11, 15.67], [0.7, 4.28, 16.49], [0.7, 7.21, 16.49], [-5.2, 8.03, 16.98], [-5.2, 11.11, 16.98], [-4.72, 9.57, 17.28], [-5.79, 11.76, 18.3], [3.37, 7.38, 18.3], [1.29, 5.74, 18.87], [-5.87, 9.57, 20.04], [1.15, 3.53, 20.57], [-7.91, 7.85, 20.52], [0.23, 5.81, 21.52], [0.59, 7.37, 21.9], [0.63, 4.26, 21.87], [-5.26, 10.94, 22.37], [-5.27, 8.11, 22.6], [1.7, 4.41, 23.1], [1.62, 7.38, 23.16], [-6.42, 8.07, 23.75], [-6.3, 11.05, 23.63], [-7.0, 9.59, 23.78], [-5.73, 11.68, 24.95], [3.66, 7.29, 24.78], [1.52, 5.89, 25.43], [-1.32, 1.92, 6.77], [-3.4, 3.42, 7.11], [1.18, 8.07, 7.11], [-4.38, 5.74, 8.09], [-3.93, 7.28, 8.37], [-3.93, 4.21, 8.37], [-0.7, 3.43, 8.89], [3.88, 8.06, 8.9], [-2.99, 4.27, 9.72], [-2.99, 7.21, 9.72], [2.92, 8.02, 10.22], [-1.66, 3.47, 10.22], [-2.1, 1.92, 10.5], [-1.08, 4.11, 11.54], [-1.08, 7.38, 11.54], [-3.58, 5.74, 12.11], [-1.0, 1.91, 13.29], [-3.5, 3.55, 13.86], [1.08, 7.94, 13.86], [-2.43, 5.74, 14.88], [-2.91, 7.29, 15.17], [-2.91, 4.2, 15.17], [-1.59, 3.38, 15.67], [2.99, 8.11, 15.67], [-3.88, 4.28, 16.49], [-3.88, 7.21, 16.49], [3.96, 8.03, 16.98], [-0.62, 3.46, 16.98], [-0.14, 1.91, 17.28], [-1.21, 4.11, 18.3], [-1.21, 7.38, 18.3], [-3.29, 5.74, 18.87], [-1.29, 1.91, 20.04], [-3.24, 3.65, 20.82], [1.08, 8.09, 20.58], [-4.46, 5.71, 21.94], [-3.96, 7.26, 22.13], [-3.83, 4.21, 22.18], [-0.66, 3.51, 22.5], [3.91, 8.14, 22.25], [-2.87, 4.34, 23.53], [-3.02, 7.21, 23.48], [3.01, 8.13, 23.62], [-1.49, 3.52, 23.91], [-1.98, 1.97, 24.04], [-0.73, 4.08, 25.19], [-0.94, 7.3, 25.13], [-4.07, 5.9, 25.88], [-5.27, 12.66, 46.5], [-4.12, 8.7, 46.52], [2.29, 6.54, 46.26], [-8.2, 7.53, 47.01], [-5.57, 10.42, 46.34], [0.12, 2.71, 45.22], [-0.45, 4.7, 45.21], [-5.92, 12.41, 44.31], [-8.22, 7.52, 44.91], [-4.77, 8.56, 44.29], [-6.41, 10.15, 44.05], [1.58, 6.34, 43.98], [-3.16, 9.06, 42.59], [-4.3, 12.86, 42.6], [-4.84, 10.65, 42.27], [0.71, 3.95, 42.26], [3.22, 6.8, 42.24], [0.07, 6.86, 41.24], [-7.38, 8.84, 41.24], [-3.62, 8.93, 40.25], [1.16, 4.1, 40.23], [-4.74, 12.72, 40.2], [2.75, 6.66, 39.87], [-5.27, 10.5, 39.85], [-0.89, 5.56, 38.47], [0.26, 1.72, 38.48], [-2.55, 7.16, 38.13], [-6.16, 8.13, 38.1], [-3.67, 10.96, 38.09], [-6.79, 11.04, 37.09], [1.8, 5.36, 37.09], [-1.32, 5.45, 36.09], [-5.7, 8.27, 36.08], [-0.15, 1.58, 36.05], [-4.11, 10.84, 35.72], [3.9, 7.02, 35.7], [-7.75, 9.74, 34.32], [0.27, 5.9, 34.33], [-0.25, 3.68, 33.98], [-6.15, 12.3, 33.95], [-8.24, 7.48, 33.93], [-4.49, 7.56, 32.93], [-5.06, 9.54, 32.94], [0.97, 1.93, 31.93], [-5.7, 12.43, 31.9], [-0.12, 5.76, 31.89], [-8.7, 7.36, 31.55], [-0.69, 3.55, 31.58], [1.44, 6.2, 29.99], [-6.62, 10.11, 30.15], [-7.1, 7.84, 29.77], [-3.71, 8.96, 29.46], [0.83, 3.98, 29.83], [-4.6, 12.01, 29.08], [-5.18, 13.79, 28.11], [0.48, 5.91, 27.76], [-3.89, 8.9, 27.35], [-7.33, 9.99, 27.86], [-0.01, 3.61, 27.61], [-7.35, 7.87, 27.41], [-2.98, 5.0, 46.5], [2.75, 8.7, 46.52], [-4.58, 6.54, 46.26], [-1.33, 7.53, 47.01], [-3.28, 2.76, 46.34], [-2.17, 10.36, 45.22], [-2.74, 12.36, 45.21], [-3.63, 4.75, 44.31], [-1.35, 7.52, 44.91], [2.11, 8.56, 44.29], [0.46, 10.15, 44.05], [-5.29, 6.34, 43.98], [-0.87, 1.4, 42.59], [-2.01, 5.2, 42.6], [-2.55, 2.99, 42.27], [-1.58, 11.61, 42.26], [-3.65, 6.8, 42.24], [-6.8, 6.86, 41.24], [-0.5, 8.84, 41.24], [-1.33, 1.27, 40.25], [-1.13, 11.75, 40.23], [-2.45, 5.06, 40.2], [-4.12, 6.66, 39.87], [-2.98, 2.84, 39.85], [-3.18, 13.22, 38.47], [-2.03, 9.38, 38.48], [-4.84, 14.82, 38.13], [0.71, 8.13, 38.1], [-1.38, 3.3, 38.09], [0.08, 11.04, 37.09], [-5.07, 5.36, 37.09], [-3.61, 13.1, 36.09], [1.17, 8.27, 36.08], [-2.44, 9.24, 36.05], [-1.82, 3.18, 35.72], [-2.97, 7.02, 35.7], [-0.88, 9.74, 34.32], [-6.6, 5.9, 34.33], [-2.54, 11.34, 33.98], [-3.86, 4.65, 33.95], [-1.37, 7.48, 33.93], [2.38, 7.56, 32.93], [1.81, 9.54, 32.94], [-1.37, 9.58, 31.97], [-3.43, 4.76, 31.92], [-2.45, 13.44, 31.91], [-1.81, 7.31, 31.58], [-3.0, 11.21, 31.61], [-5.48, 6.24, 30.14], [0.25, 10.02, 30.25], [-0.21, 7.79, 29.87], [-1.51, 1.25, 29.55], [-1.4, 11.66, 29.9], [-2.42, 4.12, 28.99], [-2.87, 6.13, 28.87], [-6.08, 5.93, 27.72], [3.09, 8.69, 27.46], [-0.46, 9.89, 27.95], [-2.09, 11.33, 27.72], [-0.9, 7.76, 27.55]], "largest_force_eV_per_A": 0.027}, "notes_on_the_results": {"warnings": ["In the slab of LaOS, the elements' potentials have shifted from the bulk's by amounts that differ by 0.37 eV, and their mean places its edges.", "Alone, the slab of LaOS has rearranged, moving an atom of S by 2.0 Å. Its bare levels are that slab's, and the work is measured against it."]}, "run_times": ["structure search with the learned potential PET-MAD and D3 (264 atoms): 934 s on 16 vCPUs (AMD EPYC).", "r²SCAN+rVV10 potentials and edges of a bulk crystal in our DFT code, 2 runs (12 to 32 atoms): 8 to 9 s each on 16 vCPUs (AMD EPYC).", "HSE06 band edges of a bulk crystal in our DFT code (32 atoms): 20 s on 60 vCPUs (Intel Xeon).", "HSE06 band edges of a bulk crystal in our DFT code (12 atoms): 12 s on 16 vCPUs (AMD EPYC).", "r²SCAN+rVV10 relaxation of a slab in our DFT code, 3 runs (120 to 264 atoms): 138 to 1,203 s each on 16 vCPUs (AMD EPYC, Intel Xeon).", "r²SCAN+rVV10 single point of a slab in our DFT code, 3 runs (120 to 264 atoms): 125 to 527 s each on 16 vCPUs (Intel Xeon)."]}